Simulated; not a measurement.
{"reaction": "RhH2Cl + AlH3 → RhH3 + AlH2Cl", "what": "Exchange of ligands in the gas: Cl on Rh changes places with H on the Al of AlH3.", "about": "One reaction of two uncharged molecules in the gas. The first is a precursor for atomic layer or chemical vapour deposition, a fragment of one or the product of its earlier exchanges, and the other a co-reactant, etchant, by-product or radical that it may meet. Such reactions run where doses overlap, and are only analogues of those on a surface. The reaction was listed by rule, so the same pair may react faster in another way, and its molecules may never have been made. Each is taken as a monomer, though some, such as BH3 and many of Al's, dimerise. Formulas show which atoms are joined, and no multiple bonds.", "method": {"program": "PySCF 2.15.1, in Gaussian basis sets with density fitting. Elements beyond Kr have scalar-relativistic core potentials, and lighter ones no relativity.", "search": "The learned potential OrbMol-v2 searched each molecule's shapes, conformers and spins. It sought the path from random guesses with the bonds half made, and by drawing the free molecules together, and followed each saddle down on both sides. Isomers of one complex are taken to interconvert freely.", "structures": "The lowest few forms of each molecule and the lowest path's saddles were relaxed in ωB97X-D3(BJ), in def2-TZVP with def2-SVP on C and H. So were that path's intermediates, and the reactants' complex and the deepest one where the potential binds them by over 34 kJ/mol, in one whole spin. That functional also gave the harmonic vibrations (by finite differences), the dipoles, the Mayer bond orders and the Hirshfeld charges, whose free atoms are spherical, spin-restricted Hartree–Fock ones.", "energies": "Single points on those structures in def2-TZVPD, with no counterpoise correction. ωB97M-V is the main method, and each molecule has the spin that is lowest in it. Open shells are unrestricted, and so is a singlet saddle, pair's complex or molecule with a partly filled d shell, where ωB97X-D3(BJ) finds that lower. Those states were tested for stability only in that functional, from which the others start. The d⁰ molecules of Cr, Ru and Os were tested too, unless a doubt says otherwise, but are taken as open shells only where all four functionals prefer that by 8 kJ/mol or more, since exact exchange favours it. Other singlet molecules are restricted and untested. r²SCAN has no exact exchange, and usually puts barriers too low. Spin–orbit coupling is left out, but for the levels of free O, OH and halogen atoms, which are from separate first-order PBE0 runs in our DFT code.", "CCSD(T)": "On restricted Hartree–Fock orbitals with a frozen core, in def2-TZVPP, plus MP2's change on going to def2-QZVPP. It isn't extrapolated to a complete basis. Transition metals' outer s and p shells, and the d shells of Ga to Br and In to I, are correlated in these valence bases with no counterpoise correction, which overbinds their saddles and complexes (by up to 26 kJ/mol, or 39%, in a few tests in MP2).", "thermal_terms": "Ideal gases at 1 bar, of rigid rotors with unscaled harmonic vibrations, each in one conformer. The entropy of modes under about 100 cm⁻¹ is damped by Grimme's formula. All the methods share these terms."}, "known_errors": ["Against measurements on small molecules, ωB97M-V missed three of our five marks. Its reaction enthalpies are off by 7 kJ/mol on average (8%) in 27 cases with no transition metal, which passed, and by 20 (24%) in 14 with one, which missed. Its 16 rates of abstraction are off threefold on average, which passed. Its 12 other rates are off twentyfold, and their changes between like cases by 106%, which missed. The worst are its only two of transition metals: Ti(NMe2)4 with NH3 is ten million times too slow, for no known reason, and Fe(CO)4 with H2, which changes spin, 20,000 times too fast. Its 20 activation energies are off by 7 kJ/mol (42%), which missed. In that order CCSD(T), which lacks that Ti case, is off by 6%, 16%, elevenfold, eightfold and 21%. Four more cases have no calculated rate. Nearly all the rates are of silanes and germanes, and none is of Mo, W, Ru, Rh or Ir, nor of an exchange between centres, a silylation, an addition to an oxo or a transfer of O.", "In 47 random cases with a rate, most of them small, a separate search from other random starts gave one over ten times higher in 1 (2%), by 300,000 times, and over ten times lower in 2.", "DFT refines only the potential's lowest saddle for a stage, unless that fails. "], "molecules": {"RhH2Cl": {"spin": "singlet", "reacting_bonds": ["Rh–Cl 2.18 Å, order 1.04"], "charges_e": ["Rh +0.34"], "dipole_D": 3.88, "symmetry_number": 1}, "AlH3": {"spin": "singlet", "reacting_bonds": ["Al–H 1.59 Å, order 0.95"], "charges_e": ["Al +0.49"], "dipole_D": 0.0, "symmetry_number": 6}, "RhH3": {"spin": "singlet", "reacting_bonds": ["Rh–H 1.51 Å, order 0.96"], "charges_e": ["Rh +0.23"], "dipole_D": 2.83, "symmetry_number": 3}, "AlH2Cl": {"spin": "singlet", "reacting_bonds": ["Al–Cl 2.10 Å, order 1.18"], "charges_e": ["Al +0.52"], "dipole_D": 1.3, "symmetry_number": 2}}, "reaction_enthalpy_at_298_K_kJ_mol": {"ωB97M-V": -126.0, "PW6B95-D3(BJ)": -123.9, "PBE0-D3(BJ)": -127.4, "r²SCAN-D4": -128.8, "CCSD(T)": -132.3, "range": "8.4 kJ/mol, 7% of their mean size", "signs": "agree"}, "of_which_zero_point_kJ_mol": 2.6, "reaction_entropy_at_298_K_J_mol_K": -0.6, "ωB97M-V_reaction_free_energy_at_1_bar_kJ_mol": {"100 °C": -125.8, "200 °C": -125.7, "300 °C": -125.6, "400 °C": -125.5}, "paths": [{"whole_spin": "singlet", "tries": 64, "path": "The lowest found, which DFT didn't confirm whole, so it has no rate. A lower one may exist.", "stages": [{"no_saddle_in_DFT": "The potential has one between the reactants' complex and the products' complex. DFT converged one from it, but its descents didn't reach those minima.", "electronic_energy_of_the_potentials_saddle_over_the_free_reactants_kJ_mol": {"ωB97M-V": -191.9, "PW6B95-D3(BJ)": -189.3, "PBE0-D3(BJ)": -200.2, "r²SCAN-D4": -213.5, "range": "24.2 kJ/mol, 12% of their mean size", "signs": "agree"}}], "lowest_complexes_found": [{"what": "the products' complex", "enthalpy_over_the_free_reactants_at_298_K_kJ_mol": {"ωB97M-V": -289.4, "PW6B95-D3(BJ)": -285.9, "PBE0-D3(BJ)": -297.4, "r²SCAN-D4": -308.5, "range": "22.6 kJ/mol, 8% of their mean size", "signs": "agree"}, "entropy_at_298_K_J_mol_K": -139.7, "parting": ["Rh–Cl 3.82 Å, order 0.02", "Al–H 2.14 Å, order 0.15"], "forming": ["Rh–H 1.52 Å, order 0.81", "Al–Cl 2.11 Å, order 1.14"], "other_bonds_between_the_two": ["Rh–Al 2.37 Å, order 0.72", "Rh–H 1.80 Å, order 0.43"], "charge_on_the_first_reactants_atoms_e": -0.07}, {"what": "the reactants' complex", "enthalpy_over_the_free_reactants_at_298_K_kJ_mol": {"ωB97M-V": -210.8, "PW6B95-D3(BJ)": -212.3, "PBE0-D3(BJ)": -221.4, "r²SCAN-D4": -234.0, "range": "23.2 kJ/mol, 11% of their mean size", "signs": "agree"}, "entropy_at_298_K_J_mol_K": -136.5, "parting": ["Rh–Cl 2.24 Å, order 0.93", "Al–H 1.78 Å, order 0.39"], "forming": ["Rh–H 1.65 Å, order 0.55", "Al–Cl 4.45 Å, order 0.04"], "other_bonds_between_the_two": ["Rh–Al 2.41 Å, order 0.69", "H–Al 1.97 Å, order 0.21"], "charge_on_the_first_reactants_atoms_e": -0.01}]}], "doubts": ["Some of these results are doubtful; see the notes after them."], "notes_on_the_results": {"doubts": ["In DFT a singlet complex of the two, or a descent from their saddle, relaxed to a form with a new H–H bond, which isn't listed. So the pair may lose H2 instead of giving these products.", "At 100 °C and 1 bar a complex's free energy in ωB97M-V is 111 kJ/mol under both the free reactants' and the products'. So once collisions have cooled it the pair can be held there."]}, "run_times": ["search over shapes, conformers and spins, with the learned potential OrbMol-v2, 4 runs (4 atoms): 13 to 20 s each on 4 vCPUs (AMD EPYC, Intel Xeon).", "ωB97X-D3(BJ) relaxations and vibrations, and single points in four functionals, in PySCF, 2 runs (4 atoms): 131 to 436 s each on 16 vCPUs (AMD EPYC).", "ωB97X-D3(BJ) relaxations and vibrations, and single points in four functionals, in PySCF, 2 runs (4 atoms): 15 to 25 s each on 4 vCPUs (AMD EPYC).", "search for a reaction's path, with the learned potential OrbMol-v2 (8 atoms): 104 s on 16 vCPUs (AMD EPYC).", "ωB97X-D3(BJ) saddle search and vibrations, and single points in four functionals, in PySCF (8 atoms): 1,450 s on 4 vCPUs (AMD EPYC).", "ωB97X-D3(BJ) relaxation of a complex, its vibrations, and single points in four functionals, in PySCF, 2 runs (8 atoms): 290 to 293 s each on 4 vCPUs (AMD EPYC).", "CCSD(T) in a triple-zeta basis, and MP2 in that and a quadruple-zeta one, in PySCF, 4 runs (4 atoms): 7 to 71 s each on 4 vCPUs (AMD EPYC)."]}